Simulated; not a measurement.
{"material": "Pm-3m KMgH₃(110) on Fd-3m CoAl₂O₄(110)", "family": "junctions of semiconductors and insulators", "design": {"substrate": "CoAl2O4", "film": "KMgH3", "fit": 1}, "method": "One abrupt interface between two stoichiometric slabs in vacuum, at 0 K, with the film strained to the substrate. Indices are on the axes of each space group's standard setting. Each crystal was relaxed beforehand in r²SCAN+rVV10 in VASP. The learned potential PET-MAD ranked its faces and endings, and with D3 chose the arrangement, and but for magnetic metals and some other magnets set the film's thinning and inner displacements and each slab's far face, which DFT holds as they are. r²SCAN+rVV10 in our DFT code (PAW, 480 eV, dipole correction) relaxed up to 6 Å on each side of the interface, and the same atoms of each slab alone, for up to three pairs of endings. The values are those of the pair with the highest work of separation less the cost of its two cuts, which is the potential's less what the bare slabs gain in DFT. Band edges are those of the unstrained bulk crystals in HSE06, plus any spin–orbit shift from r²SCAN in VASP, lined up by the atoms' potentials in each slab's middle, and followed to the interface along any field there.", "check_against_measurements": {"summary": "The valence offsets were compared with published measurements on 103 pairs, whatever face was measured, and the conduction offsets on 40, many of them derived from measured gaps. They were 0.91 and 0.93 eV off (root mean square). Half of the valence offsets were within 0.38 eV, but 19 missed by over 1 eV, and the worst by 3.9 eV. Sorted afterwards, those with a face that is said to be made neutral by a partly filled plane, or with a warning of a field, did no better than predicting no change, and those with a gap of over 6 eV were about 1.2 eV off. The work and the dipole are unchecked. About a fifth of the library was added after this comparison: most of its magnets, ordered alloys and semimetals, every crystal of over 24 atoms, and those with Pr, Nd or a noble gas.", "properties": {"valence offset": {"bar": "missed, with a mean error in a change of 0.92 eV, against a bar of 0.35 and 1.76 for predicting no change", "least_change_taken_as_resolved": "0.95 eV"}, "conduction offset": {"bar": "missed, with a mean error in a change of 0.70 eV, against a bar of 0.35 and 1.42 for predicting no change", "least_change_taken_as_resolved": "0.95 eV"}}}, "known_limit": "Our DFT code often warns that a k-mesh, which is shifted off Γ, lacks the crystal's symmetry. For 107 bulk crystals with that warning, the HSE06 gaps were within 0.1 eV of VASP's. Its effect on the slabs is untested.", "warnings": ["HSE06 can miss a magnet's gap by over 1 eV. It makes those of iron(III)'s and chromium(III)'s oxides too wide, and those of manganese(II)'s compounds too narrow.", "Nothing tests how far the two crystals would react in time, or whether this interface could be grown. Other faces, endings or oxygen contents can give very different values."], "caution": "Some of these results are doubtful; see the notes after them.", "substrate": {"formula": "CoAl2O4", "space_group": "Fd-3m", "lattice_lengths_A": [8.068, 8.068, 8.068], "face": "(110)", "cells_in_the_ending": 1, "outer_planes_before_relaxing": "AlO, O at 0.3 Å, Co₂Al₂O₄ at 1.6 Å, Al₂O₂ at 2.9 Å (the cut goes through a plane of Al₂O₂, and leaves it partly filled, with AlO)", "on_the_relaxed_bare_face": "each element's outermost atom lies at a depth of 0.0 Å for O, 0.5 Å for Al and 1.4 Å for Co", "space_group_note": "The group is that without the spins. The cell was relaxed in a magnetic order of lower symmetry.", "hse06_gap_eV": 5.09, "r2scan_rvv10_gap_without_spin_orbit_coupling_eV": 2.26, "spin_orbit_coupling_included": false, "bare_ionisation_energy_eV": 7.23, "bare_electron_affinity_eV": 2.14}, "film": {"formula": "KMgH3", "space_group": "Pm-3m", "lattice_lengths_A": [3.974, 3.974, 3.974], "face": "(110)", "cells_in_the_ending": 1, "outer_planes_before_relaxing": "H, KMgH at 1.4 Å, H₂ at 2.8 Å (the cut goes through a plane of H₂, and leaves it partly filled, with H)", "on_the_relaxed_bare_face": "each element's outermost atom lies at a depth of 0.0 Å for H, 1.0 Å for K and 1.3 Å for Mg", "note": "The lattice lengths are the unstrained crystal's, and the bare levels the strained film's.", "hse06_gap_eV": 3.62, "r2scan_rvv10_gap_without_spin_orbit_coupling_eV": 3.22, "spin_orbit_coupling_included": false, "bare_ionisation_energy_eV": 5.97, "bare_electron_affinity_eV": 2.36}, "fit": "2 cells of KMgH₃(110) on 1 of CoAl₂O₄(110), with [1-10] along [1-10], in 46.0 Å² and 168 atoms; the film is strained by +1.5% and +1.5% in the plane and −0.2% along its normal", "values": {"valence_offset_eV": -0.25, "conduction_offset_eV": -1.72, "work_of_separation_J_per_m2": 2.21, "shortest_distance_across_A": 1.67, "interface_dipole_eV": -1.5, "alignment": "staggered (type II), with the lower conduction edge in KMgH₃ and the higher valence edge in CoAl₂O₄"}, "standard_errors": {}, "definitions": {"valence_offset_eV": "The film's valence edge less the substrate's.", "conduction_offset_eV": "The film's conduction edge less the substrate's.", "work_of_separation_J_per_m2": "The energy to part the interface into two relaxed slabs, with the film still strained.", "shortest_distance_across_A": "The shortest distance between an atom of the substrate and one of the film.", "interface_dipole_eV": "How far joining raises the film's levels against the substrate's, from where a common vacuum level puts them."}, "search": ["the learned potential PET-MAD, with D3's dispersion, relaxed 32 placings, and has a work of separation of 2.28 J/m² for this one", "CoAl₂O₄ ends, before relaxing and in one cell of its face, in AlO, O at 0.3 Å, Co₂Al₂O₄ at 1.6 Å, Al₂O₂ at 2.9 Å (the cut goes through a plane of Al₂O₂, and leaves it partly filled, with AlO)", "KMgH₃ ends, before relaxing and in one cell of its face, in H, KMgH at 1.4 Å, H₂ at 2.8 Å (the cut goes through a plane of H₂, and leaves it partly filled, with H)", "the potential has no spin, and was given Zn in place of Co"], "other_endings": [], "bonding": "shortest distance across 1.67 Å (H–Co, the film's atom first); contacts within 1.17 times their covalent radii and 0.7 Å of both atoms' shortest: H–Co 2.2 per nm² at 1.67 Å, Mg–O 4.3 per nm² at 1.92–1.97 Å, K–O 2.2 per nm² at 2.60 Å, K–Co 2.2 per nm² at 3.20 Å", "magnetism": ["bulk CoAl₂O₄ is antiferromagnetic, with 2.6 µB on Co, which came lowest from 2 collinear starts in VASP's r²SCAN before it was relaxed, by 16 meV for each magnetic atom; longer and non-collinear orders weren't tried, and the real crystal's may differ", "in our DFT code's spheres, which differ from VASP's, its magnetic atoms nearest the interface have 2.2 to 2.4 µB on Co, against 2.4 µB on Co at the bare face; inside the slab they have 2.4 µB on Co", "CoAl₂O₄'s cells are counted as magnetic ones, and its slab's moments needn't cancel", "with spins started as in the bulk, the joined cell has 0.0 µB, and its parts 0.0"], "moments_of_the_structures_atoms_bohr_magnetons": [0.05, 0.0, -0.01, 2.41, -2.33, 0.0, 0.0, -0.06, 0.06, 0.06, -0.06, -0.05, 0.05, 0.0, -0.0, 0.04, -0.06, 2.42, -2.4, -0.0, -0.0, -0.06, 0.06, 0.06, -0.06, -0.06, 0.06, 0.0, -0.0, 0.06, -0.06, 2.42, -2.42, 0.0, 0.0, -0.06, 0.06, 0.06, -0.06, -0.06, 0.06, -0.0, -0.0, 0.06, -0.06, 2.42, -2.42, 0.0, 0.0, -0.06, 0.06, 0.06, -0.06, -0.06, 0.06, -0.0, -0.0, 0.06, -0.06, 2.42, -2.42, 0.0, 0.0, -0.06, 0.06, 0.06, -0.06, -0.06, 0.06, -0.0, 0.0, 0.06, -0.06, 2.43, -2.42, -0.0, -0.0, -0.06, 0.06, 0.06, -0.06, -0.06, 0.05, -0.0, 0.0, 0.05, -0.05, 2.39, -2.21, 0.0, 0.0, -0.05, 0.07, 0.07, -0.05, -0.01, 0.0, 0.03, -0.0, 0.0, -0.0, 0.0, 0.0, -0.0, -0.0, -0.0, 0.0, -0.0, 0.0, -0.0, -0.0, -0.0, -0.0, -0.0, -0.0, -0.0, -0.0, 0.0, -0.0, -0.0, -0.0, -0.0, -0.0, 0.0, -0.0, -0.0, -0.0, 0.0, -0.0, -0.0, 0.0, 0.0, 0.0, 0.0, 0.0, -0.0, -0.0, 0.0, -0.0, -0.0, 0.0, 0.0, -0.0, 0.0, -0.0, 0.0, 0.0, 0.0, -0.0, -0.0, -0.0, -0.0, -0.0, 0.0, -0.0, -0.0, 0.0, 0.0, -0.0, -0.0, -0.0, -0.0, -0.0, 0.0, -0.0, -0.0, 0.0, -0.01], "structure": {"cell_A": [[5.705, 0.0, 0.0], [0.0, 8.068, 0.0], [0.0, 0.0, 53.76]], "symbols": "O Al O Co Co Al Al O O O O O O Al Al O O Co Co Al Al O O O O O O Al Al O O Co Co Al Al O O O O O O Al Al O O Co Co Al Al O O O O O O Al Al O O Co Co Al Al O O O O O O Al Al O O Co Co Al Al O O O O O O Al Al O O Co Co Al Al O O O O O Al O H K Mg H H H K Mg H H H K Mg H H H K Mg H H H K Mg H H H K Mg H H H K Mg H H H K Mg H H H K Mg H H H K Mg H H H K Mg H H H K Mg H H H K Mg H H H K Mg H H", "substrate_atoms": 98, "positions_from_the_learned_potential_A": [[2.86, 3.46, 7.02], [2.85, 5.05, 7.55], [2.85, 6.87, 7.5], [2.85, 2.07, 8.32], [5.7, 4.15, 8.91], [1.57, 7.18, 8.84], [4.14, 7.18, 8.85], [4.18, 5.24, 8.78], [4.33, 0.87, 8.77], [1.37, 0.87, 8.77], [1.53, 5.24, 8.78], [2.85, 6.91, 10.12], [0.0, 7.14, 9.83], [0.0, 1.06, 9.97], [2.85, 5.02, 10.24], [2.85, 3.17, 10.28], [5.7, 2.91, 10.28], [0.0, 6.1, 11.55], [2.85, 0.09, 11.62], [4.26, 2.99, 11.55], [1.44, 2.99, 11.55], [1.24, 1.12, 11.56], [1.56, 4.93, 11.58], [4.14, 4.93, 11.59], [4.46, 1.12, 11.56], [0.0, 2.91, 12.82], [2.85, 3.14, 12.82], [2.85, 5.04, 12.98], [0.0, 1.01, 12.98], [0.0, 7.18, 13.15], [2.85, 6.94, 13.15], [2.85, 2.02, 14.41], [0.0, 4.03, 14.41], [1.43, 7.06, 14.41], [4.28, 7.06, 14.41], [4.12, 5.16, 14.41], [4.44, 0.89, 14.41], [1.26, 0.89, 14.41], [1.59, 5.16, 14.41], [2.85, 6.94, 15.67], [0.0, 7.18, 15.67], [0.0, 1.01, 15.84], [2.85, 5.04, 15.84], [2.85, 3.14, 16.0], [0.0, 2.91, 16.0], [0.0, 6.05, 17.26], [2.85, 8.07, 17.26], [4.28, 3.03, 17.26], [1.43, 3.03, 17.26], [1.26, 1.12, 17.26], [1.59, 4.93, 17.26], [4.12, 4.93, 17.26], [4.44, 1.12, 17.26], [0.0, 2.91, 18.52], [2.85, 3.14, 18.52], [2.85, 5.04, 18.69], [0.0, 1.01, 18.69], [0.0, 7.18, 18.85], [2.85, 6.94, 18.85], [2.85, 2.02, 20.11], [0.0, 4.03, 20.11], [1.43, 7.06, 20.11], [4.28, 7.06, 20.11], [4.12, 5.16, 20.11], [4.44, 0.89, 20.11], [1.26, 0.89, 20.11], [1.59, 5.16, 20.11], [2.85, 6.94, 21.38], [0.0, 7.18, 21.38], [0.0, 1.01, 21.54], [2.85, 5.04, 21.54], [2.85, 3.14, 21.7], [0.0, 2.91, 21.7], [5.7, 6.06, 22.96], [2.85, 0.06, 22.92], [4.28, 3.01, 22.97], [1.42, 3.01, 22.97], [1.25, 1.13, 22.97], [1.57, 4.93, 22.94], [4.13, 4.93, 22.93], [4.45, 1.13, 22.97], [0.0, 2.93, 24.27], [2.85, 3.16, 24.23], [2.86, 5.04, 24.29], [5.69, 1.05, 24.5], [0.0, 7.14, 24.6], [2.87, 6.92, 24.47], [2.84, 2.02, 25.84], [0.0, 3.92, 25.92], [1.5, 7.11, 25.66], [4.26, 7.13, 25.75], [4.16, 5.19, 25.71], [4.35, 0.86, 25.75], [1.32, 0.83, 25.77], [1.52, 5.19, 25.76], [2.72, 6.87, 27.09], [2.92, 4.98, 26.95], [2.58, 3.31, 27.35], [5.09, 7.15, 46.74], [0.82, 5.14, 45.72], [3.89, 7.15, 45.37], [3.62, 5.14, 45.38], [2.26, 7.16, 44.22], [5.15, 7.16, 43.97], [3.75, 5.14, 42.68], [0.92, 7.16, 42.72], [0.94, 5.14, 42.7], [5.21, 7.16, 41.3], [2.36, 7.16, 41.3], [0.93, 5.14, 39.9], [3.78, 7.16, 39.9], [3.78, 5.14, 39.9], [2.36, 7.16, 38.5], [5.21, 7.16, 38.5], [3.78, 5.14, 37.1], [0.93, 7.16, 37.1], [0.93, 5.14, 37.1], [5.21, 7.16, 35.7], [2.36, 7.16, 35.7], [0.93, 5.14, 34.3], [3.78, 7.16, 34.3], [3.78, 5.14, 34.3], [2.36, 7.17, 32.89], [5.21, 7.17, 32.89], [3.77, 5.15, 31.53], [0.93, 7.19, 31.5], [0.92, 5.15, 31.51], [5.18, 7.1, 30.1], [2.35, 7.14, 30.06], [0.76, 5.17, 28.87], [3.81, 7.29, 28.7], [3.74, 5.15, 28.6], [5.31, 7.0, 27.26], [5.09, 3.12, 46.74], [0.82, 1.11, 45.72], [3.89, 3.12, 45.37], [3.62, 1.11, 45.38], [2.26, 3.13, 44.22], [5.15, 3.12, 43.97], [3.75, 1.1, 42.68], [0.92, 3.12, 42.72], [0.94, 1.11, 42.7], [5.21, 3.13, 41.3], [2.36, 3.13, 41.3], [0.93, 1.11, 39.9], [3.78, 3.13, 39.9], [3.78, 1.11, 39.9], [2.36, 3.13, 38.5], [5.21, 3.13, 38.5], [3.78, 1.11, 37.1], [0.93, 3.13, 37.1], [0.93, 1.11, 37.1], [5.21, 3.13, 35.7], [2.36, 3.13, 35.7], [0.93, 1.11, 34.3], [3.78, 3.13, 34.3], [3.78, 1.11, 34.3], [2.35, 3.12, 32.92], [5.2, 3.12, 32.89], [3.78, 1.1, 31.53], [0.95, 3.1, 31.52], [0.92, 1.11, 31.5], [5.22, 3.18, 30.12], [2.4, 3.14, 30.19], [0.94, 1.19, 28.31], [3.81, 2.98, 28.8], [3.87, 1.09, 28.86], [5.38, 3.31, 27.4]], "relaxed_positions_A": [[2.86, 3.46, 7.02], [2.85, 5.05, 7.55], [2.85, 6.87, 7.5], [2.85, 2.07, 8.32], [5.7, 4.15, 8.91], [1.57, 7.18, 8.84], [4.14, 7.18, 8.85], [4.18, 5.24, 8.78], [4.33, 0.87, 8.77], [1.37, 0.87, 8.77], [1.53, 5.24, 8.78], [2.85, 6.91, 10.12], [0.0, 7.14, 9.83], [0.0, 1.06, 9.97], [2.85, 5.02, 10.24], [2.85, 3.17, 10.28], [5.7, 2.91, 10.28], [0.0, 6.1, 11.55], [2.85, 0.09, 11.62], [4.26, 2.99, 11.55], [1.44, 2.99, 11.55], [1.24, 1.12, 11.56], [1.56, 4.93, 11.58], [4.14, 4.93, 11.59], [4.46, 1.12, 11.56], [0.0, 2.91, 12.82], [2.85, 3.14, 12.82], [2.85, 5.04, 12.98], [0.0, 1.01, 12.98], [0.0, 7.18, 13.15], [2.85, 6.94, 13.15], [2.85, 2.02, 14.41], [0.0, 4.03, 14.41], [1.43, 7.06, 14.41], [4.28, 7.06, 14.41], [4.12, 5.16, 14.41], [4.44, 0.89, 14.41], [1.26, 0.89, 14.41], [1.59, 5.16, 14.41], [2.85, 6.94, 15.67], [0.0, 7.18, 15.67], [0.0, 1.01, 15.84], [2.85, 5.04, 15.84], [2.85, 3.14, 16.0], [0.0, 2.91, 16.0], [0.0, 6.05, 17.26], [2.85, 8.07, 17.26], [4.28, 3.03, 17.26], [1.43, 3.03, 17.26], [1.26, 1.12, 17.26], [1.59, 4.93, 17.26], [4.12, 4.93, 17.26], [4.44, 1.12, 17.26], [0.0, 2.91, 18.52], [2.85, 3.14, 18.52], [2.85, 5.04, 18.69], [0.0, 1.01, 18.69], [0.0, 7.18, 18.85], [2.85, 6.94, 18.85], [2.85, 2.02, 20.11], [0.0, 4.03, 20.11], [1.43, 7.06, 20.11], [4.28, 7.06, 20.11], [4.12, 5.16, 20.11], [4.44, 0.89, 20.11], [1.26, 0.89, 20.11], [1.59, 5.16, 20.11], [2.85, 6.94, 21.38], [0.0, 7.18, 21.38], [0.0, 1.01, 21.54], [2.85, 5.04, 21.54], [2.85, 3.14, 21.7], [0.0, 2.91, 21.7], [5.7, 6.06, 22.97], [2.86, 0.05, 22.94], [4.28, 3.01, 22.97], [1.42, 3.01, 22.97], [1.25, 1.13, 22.97], [1.58, 4.93, 22.94], [4.13, 4.92, 22.93], [4.46, 1.13, 22.97], [0.01, 2.93, 24.27], [2.85, 3.16, 24.23], [2.85, 5.04, 24.3], [5.7, 1.04, 24.5], [0.0, 7.15, 24.61], [2.87, 6.9, 24.48], [2.85, 2.04, 25.87], [-0.02, 3.96, 25.91], [1.49, 7.11, 25.69], [4.25, 7.13, 25.75], [4.16, 5.18, 25.72], [4.33, 0.85, 25.73], [1.33, 0.83, 25.76], [1.53, 5.19, 25.78], [2.75, 6.88, 27.1], [2.93, 4.98, 26.98], [2.58, 3.31, 27.38], [5.08, 7.15, 46.76], [0.82, 5.14, 45.75], [3.89, 7.15, 45.4], [3.61, 5.14, 45.41], [2.26, 7.16, 44.25], [5.14, 7.16, 43.99], [3.75, 5.14, 42.7], [0.92, 7.16, 42.75], [0.93, 5.14, 42.73], [5.21, 7.16, 41.33], [2.35, 7.16, 41.33], [0.93, 5.14, 39.93], [3.78, 7.16, 39.93], [3.78, 5.14, 39.93], [2.35, 7.16, 38.52], [5.21, 7.16, 38.52], [3.78, 5.14, 37.12], [0.93, 7.16, 37.12], [0.93, 5.14, 37.12], [5.21, 7.16, 35.72], [2.35, 7.16, 35.72], [0.93, 5.14, 34.32], [3.78, 7.16, 34.32], [3.78, 5.14, 34.32], [2.36, 7.17, 32.9], [5.2, 7.17, 32.91], [3.76, 5.14, 31.54], [0.93, 7.19, 31.5], [0.92, 5.15, 31.53], [5.18, 7.1, 30.1], [2.34, 7.14, 30.08], [0.76, 5.15, 28.89], [3.79, 7.28, 28.72], [3.72, 5.16, 28.61], [5.36, 7.0, 27.23], [5.08, 3.12, 46.76], [0.82, 1.11, 45.75], [3.89, 3.12, 45.4], [3.61, 1.11, 45.41], [2.26, 3.12, 44.25], [5.14, 3.12, 43.99], [3.75, 1.1, 42.7], [0.92, 3.12, 42.75], [0.93, 1.11, 42.73], [5.21, 3.13, 41.33], [2.35, 3.13, 41.33], [0.93, 1.11, 39.93], [3.78, 3.13, 39.93], [3.78, 1.11, 39.93], [2.35, 3.13, 38.52], [5.21, 3.13, 38.52], [3.78, 1.11, 37.12], [0.93, 3.13, 37.12], [0.93, 1.11, 37.12], [5.21, 3.13, 35.72], [2.35, 3.13, 35.72], [0.93, 1.11, 34.32], [3.78, 3.13, 34.32], [3.78, 1.11, 34.32], [2.35, 3.12, 32.94], [5.2, 3.12, 32.91], [3.78, 1.1, 31.55], [0.95, 3.1, 31.52], [0.91, 1.1, 31.51], [5.22, 3.18, 30.13], [2.41, 3.14, 30.21], [0.94, 1.21, 28.3], [3.83, 2.97, 28.79], [3.87, 1.09, 28.87], [5.38, 3.31, 27.42]], "largest_force_eV_per_A": 0.027}, "notes_on_the_results": {"warnings": ["Alone, the slab of CoAl₂O₄ has states deep in its gap, as a face that isn't fully reconstructed does. Its bare levels, the dipole and the work may therefore be far from a real surface's, and so may the line-up where the crystals hardly bond.", "KMgH₃'s bare levels, and so the dipole, are those of its partly filled plane, and may be far from a real surface's. So may the line-up, where the crystals hardly bond."]}, "run_times": ["structure search with the learned potential PET-MAD and D3 (168 atoms): 489 s on 16 vCPUs (AMD EPYC).", "r²SCAN+rVV10 potentials and edges of a bulk crystal in our DFT code, 2 runs (5 to 14 atoms): 7 to 10 s each on 16 vCPUs (AMD EPYC).", "HSE06 band edges of a bulk crystal in our DFT code, 2 runs (5 to 14 atoms): 4 to 35 s each on 16 vCPUs (AMD EPYC, Intel Xeon).", "r²SCAN+rVV10 relaxation of a slab in our DFT code, 3 runs (70 to 168 atoms): 75 to 794 s each on 16 vCPUs (AMD EPYC, Intel Xeon).", "r²SCAN+rVV10 single point of a slab in our DFT code, 3 runs (70 to 168 atoms): 42 to 501 s each on 16 vCPUs (AMD EPYC, Intel Xeon)."]}